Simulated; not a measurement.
{"material": "P4/nmm BaHBr(101) on R-3m RbLuO₂(0001)", "family": "junctions of semiconductors and insulators", "design": {"substrate": "RbLuO2", "film": "BaHBr", "fit": 1}, "method": "One abrupt interface between two stoichiometric slabs in vacuum, at 0 K, with the film strained to the substrate. Indices are on the axes of each space group's standard setting. Each crystal was relaxed beforehand in r²SCAN+rVV10 in VASP. The learned potential PET-MAD ranked its faces and endings, and with D3 chose the arrangement, and but for magnetic metals and some other magnets set the film's thinning and inner displacements and each slab's far face, which DFT holds as they are. r²SCAN+rVV10 in our DFT code (PAW, 480 eV, dipole correction) relaxed up to 6 Å on each side of the interface, and the same atoms of each slab alone, for up to three pairs of endings. The values are those of the pair with the highest work of separation less the cost of its two cuts, which is the potential's less what the bare slabs gain in DFT. Band edges are those of the unstrained bulk crystals in HSE06, plus any spin–orbit shift from r²SCAN in VASP, lined up by the atoms' potentials in each slab's middle, and followed to the interface along any field there.", "check_against_measurements": {"summary": "The valence offsets were compared with published measurements on 103 pairs, whatever face was measured, and the conduction offsets on 40, many of them derived from measured gaps. They were 0.91 and 0.93 eV off (root mean square). Half of the valence offsets were within 0.38 eV, but 19 missed by over 1 eV, and the worst by 3.9 eV. Sorted afterwards, those with a face that is said to be made neutral by a partly filled plane, or with a warning of a field, did no better than predicting no change, and those with a gap of over 6 eV were about 1.2 eV off. The work and the dipole are unchecked. About a fifth of the library was added after this comparison: most of its magnets, ordered alloys and semimetals, every crystal of over 24 atoms, and those with Pr, Nd or a noble gas.", "properties": {"valence offset": {"bar": "missed, with a mean error in a change of 0.92 eV, against a bar of 0.35 and 1.76 for predicting no change", "least_change_taken_as_resolved": "0.95 eV"}, "conduction offset": {"bar": "missed, with a mean error in a change of 0.70 eV, against a bar of 0.35 and 1.42 for predicting no change", "least_change_taken_as_resolved": "0.95 eV"}}}, "known_limit": "Where our DFT code holds a lanthanide's 4f shell in the core, it uses pslibrary's PAW files with an added f projector. That projector was set by agreement with VASP, so a repeat in VASP isn't wholly independent.", "warnings": ["The 4f electrons of Lu are held in the core, as for a trivalent atom, by pslibrary's PAW files with an added f projector that was set by agreement with VASP.", "Nothing tests how far the two crystals would react in time, or whether this interface could be grown. Other faces, endings or oxygen contents can give very different values."], "caution": "Some of these results are doubtful; see the notes after them.", "substrate": {"formula": "RbLuO2", "space_group": "R-3m", "lattice_lengths_A": [3.366, 3.366, 19.334], "face": "(0001)", "cells_in_the_ending": 2, "outer_planes_before_relaxing": "Rb, O₂ at 2.1 Å", "on_the_relaxed_bare_face": "each element's outermost atom lies at a depth of 0.0 Å for Rb, 1.8 Å for O and 2.9 Å for Lu", "hse06_gap_eV": 5.17, "r2scan_rvv10_gap_without_spin_orbit_coupling_eV": 4.17, "spin_orbit_coupling_included": true, "bare_ionisation_energy_eV": 2.14, "bare_electron_affinity_eV": -3.03}, "film": {"formula": "BaHBr", "space_group": "P4/nmm", "lattice_lengths_A": [4.518, 4.518, 7.338], "face": "(101)", "cells_in_the_ending": 1, "outer_planes_before_relaxing": "Br, H at 0.6 Å, Ba at 1.3 Å, Ba at 1.8 Å", "on_the_relaxed_bare_face": "each element's outermost atom lies at a depth of 0.0 Å for Br, 0.5 Å for H and 1.2 Å for Ba", "note": "The lattice lengths are the unstrained crystal's, and the bare levels the strained film's.", "hse06_gap_eV": 4.08, "r2scan_rvv10_gap_without_spin_orbit_coupling_eV": 3.44, "spin_orbit_coupling_included": true, "bare_ionisation_energy_eV": 6.38, "bare_electron_affinity_eV": 2.3}, "fit": "3 cells of BaHBr(101) on 12 of RbLuO₂(0001), with [11-1] along [11-20], in 117.8 Å² and 234 atoms; the film is strained by +3.9% and −2.9% in the plane and −0.1% along its normal", "values": {"valence_offset_eV": -3.32, "conduction_offset_eV": -4.41, "work_of_separation_J_per_m2": 0.13, "shortest_distance_across_A": 3.53, "interface_dipole_eV": 0.92, "alignment": "staggered (type II), with the lower conduction edge in BaHBr and the higher valence edge in RbLuO₂"}, "standard_errors": {"valence_offset_eV": 0.2, "conduction_offset_eV": 0.2, "interface_dipole_eV": 0.2}, "definitions": {"valence_offset_eV": "The film's valence edge less the substrate's.", "conduction_offset_eV": "The film's conduction edge less the substrate's.", "work_of_separation_J_per_m2": "The energy to part the interface into two relaxed slabs, with the film still strained.", "shortest_distance_across_A": "The shortest distance between an atom of the substrate and one of the film.", "interface_dipole_eV": "How far joining raises the film's levels against the substrate's, from where a common vacuum level puts them.", "standard_errors": "Rough allowances for tied endings, a field in a slab, charge in r²SCAN's bands or a semimetal's gap on the k-mesh. They aren't statistical, and leave out the method's own error."}, "search": ["the learned potential PET-MAD, with D3's dispersion, relaxed 32 placings, and has a work of separation of 0.32 J/m² for this one", "RbLuO₂(0001) is made neutral by a partly filled outer plane, and ends, before relaxing and in 2 cells of its face, in Rb, O₂ at 2.1 Å", "BaHBr ends, before relaxing and in one cell of its face, in Br, H at 0.6 Å, Ba at 1.3 Å, Ba at 1.8 Å"], "other_endings": [], "bonding": "shortest distance across 3.53 Å (Br–Rb, the film's atom first); contacts within 1.17 times their covalent radii and 0.7 Å of both atoms' shortest: Br–Rb 1.7 per nm² at 3.53–3.73 Å, Ba–Rb 0.8 per nm² at 4.62 Å", "structure": {"cell_A": [[5.05, -8.746, 0.0], [11.783, 2.915, 0.0], [0.0, 0.0, 53.76]], "symbols": "Rb O O Lu Lu O O Rb Rb O O Lu Lu O O Rb Rb O O Lu Lu O O Rb Rb O O Lu Lu O O Rb Rb O O Lu Lu O O Rb Rb O O Lu Lu O O Rb Rb O O Lu Lu O O Rb Rb O O Lu Lu O O Rb Rb O O Lu Lu O O Rb Rb O O Lu Lu O O Rb Rb O O Lu Lu O O Rb Rb O O Lu Lu O O Rb Rb O O Lu Lu O O Rb Rb O O Lu Lu O O Rb Rb O O Lu Lu O O Rb Rb O O Lu Lu O O Rb Rb O O Lu Lu O O Rb Rb O O Lu Lu O O Rb Br H Ba Ba H Br Br H Ba Ba H Br Br H Ba Ba H Br Br H Ba Ba H Br Br H Ba Ba H Br Br H Ba Ba H Br Br H Ba Ba H Br Br H Ba Ba H Br Br H Ba Ba H Br Br H Ba Ba H Br Br H Ba Ba H Br Br H Ba Ba H Br Br H Ba Ba H Br Br H Ba Ba H Br Br H Ba Ba H Br", "substrate_atoms": 144, "positions_from_the_learned_potential_A": [[6.64, -5.89, 6.57], [5.09, -6.78, 8.53], [8.36, -6.83, 8.45], [8.42, -4.85, 9.53], [6.72, -7.78, 9.63], [6.75, -5.82, 10.75], [11.76, 2.9, 10.72], [8.42, -6.8, 12.8], [5.05, -6.8, 12.8], [6.73, -7.77, 14.91], [8.42, -4.86, 14.91], [5.05, -8.75, 16.03], [6.73, -5.83, 16.03], [8.42, -6.8, 17.14], [5.05, -6.8, 17.14], [8.42, -4.86, 19.25], [6.73, -7.77, 19.25], [6.71, -5.84, 21.27], [5.07, -8.73, 21.3], [5.03, -6.82, 22.51], [8.43, -6.8, 22.4], [8.37, -4.89, 23.52], [6.78, -7.75, 23.57], [6.76, -5.82, 25.46], [4.96, -2.97, 6.57], [3.4, -3.86, 8.53], [6.68, -3.92, 8.45], [6.74, -1.94, 9.53], [5.03, -4.87, 9.63], [5.06, -2.91, 10.75], [15.12, -2.93, 10.72], [6.73, -3.89, 12.8], [3.37, -3.89, 12.8], [5.05, -4.86, 14.91], [6.73, -1.94, 14.91], [3.37, -5.83, 16.03], [5.05, -2.92, 16.03], [6.73, -3.89, 17.14], [3.37, -3.89, 17.14], [6.73, -1.94, 19.25], [5.05, -4.86, 19.25], [5.04, -2.93, 21.27], [3.39, -5.82, 21.31], [3.35, -3.9, 22.52], [6.74, -3.88, 22.42], [6.69, -1.97, 23.52], [5.09, -4.83, 23.58], [5.08, -2.87, 25.53], [11.69, -2.97, 6.57], [10.13, -3.86, 8.53], [13.41, -3.92, 8.45], [13.47, -1.94, 9.53], [11.77, -4.87, 9.63], [11.8, -2.91, 10.75], [10.07, -5.85, 10.72], [13.47, -3.89, 12.8], [10.1, -3.89, 12.8], [11.78, -4.86, 14.91], [13.47, -1.94, 14.91], [10.1, -5.83, 16.03], [11.78, -2.92, 16.03], [13.47, -3.89, 17.14], [10.1, -3.89, 17.14], [13.47, -1.94, 19.25], [11.78, -4.86, 19.25], [11.76, -2.93, 21.28], [10.12, -5.81, 21.31], [10.09, -3.9, 22.54], [13.47, -3.88, 22.43], [13.43, -1.96, 23.51], [11.84, -4.84, 23.59], [11.95, -2.86, 25.59], [3.27, -0.06, 6.57], [1.72, -0.95, 8.53], [5.0, -1.0, 8.45], [5.06, 0.98, 9.53], [3.35, -1.95, 9.63], [3.38, 0.01, 10.75], [13.44, -0.01, 10.72], [5.05, -0.97, 12.8], [1.68, -0.97, 12.8], [3.37, -1.94, 14.91], [5.05, 0.97, 14.91], [1.68, -2.92, 16.03], [3.37, 0.0, 16.03], [5.05, -0.97, 17.14], [1.68, -0.97, 17.14], [5.05, 0.97, 19.25], [3.37, -1.94, 19.25], [3.35, -0.01, 21.27], [1.71, -2.91, 21.31], [1.67, -0.98, 22.52], [5.06, -0.97, 22.41], [5.02, 0.95, 23.49], [3.42, -1.92, 23.58], [3.49, 0.08, 25.49], [10.01, -0.06, 6.57], [8.45, -0.95, 8.53], [11.73, -1.0, 8.45], [11.79, 0.98, 9.53], [10.08, -1.95, 9.63], [10.11, 0.01, 10.75], [8.39, -2.93, 10.72], [11.78, -0.97, 12.8], [8.42, -0.97, 12.8], [10.1, -1.94, 14.91], [11.78, 0.97, 14.91], [8.42, -2.92, 16.03], [10.1, 0.0, 16.03], [11.78, -0.97, 17.14], [8.42, -0.97, 17.14], [11.78, 0.97, 19.25], [10.1, -1.94, 19.25], [10.08, -0.02, 21.27], [8.44, -2.91, 21.32], [8.4, -0.98, 22.52], [11.8, -0.98, 22.41], [11.75, 0.95, 23.49], [10.16, -1.91, 23.59], [10.24, 0.06, 25.43], [13.37, -5.89, 6.57], [11.82, -6.78, 8.53], [10.05, 1.91, 8.45], [15.16, -4.85, 9.53], [8.4, 0.96, 9.63], [13.48, -5.82, 10.75], [6.71, -0.01, 10.72], [10.1, 1.94, 12.8], [11.78, -6.8, 12.8], [8.42, 0.97, 14.91], [15.15, -4.86, 14.91], [6.73, 0.0, 16.03], [13.47, -5.83, 16.03], [10.1, 1.94, 17.14], [11.78, -6.8, 17.14], [15.15, -4.86, 19.25], [8.42, 0.97, 19.25], [13.45, -5.84, 21.27], [6.76, 0.01, 21.31], [11.77, -6.81, 22.51], [10.11, 1.95, 22.4], [15.11, -4.89, 23.51], [8.47, 1.0, 23.57], [13.48, -5.84, 25.51], [3.66, -2.35, 47.19], [0.65, -0.47, 46.65], [8.01, -8.01, 46.0], [5.92, -4.07, 45.49], [5.85, -6.65, 44.87], [5.3, -0.97, 44.09], [1.53, -1.03, 43.44], [6.0, -4.07, 42.84], [5.91, -6.66, 42.07], [3.94, -2.77, 41.67], [6.11, -1.47, 40.91], [3.27, 0.36, 40.32], [16.36, -5.55, 39.57], [3.99, -2.75, 39.0], [6.15, -1.44, 38.23], [1.94, -1.43, 37.83], [4.11, -0.13, 37.07], [6.32, -7.05, 36.48], [4.82, -3.24, 35.73], [1.98, -1.41, 35.15], [4.14, -0.11, 34.39], [11.68, 2.8, 34.05], [7.12, -7.56, 33.22], [6.54, -1.86, 32.61], [2.79, -1.91, 31.92], [11.74, 2.79, 31.12], [7.16, -7.55, 30.65], [5.08, -3.64, 30.2], [7.35, -2.44, 29.41], [4.41, -0.58, 28.78], [13.2, -3.33, 47.19], [10.19, -1.44, 46.65], [12.5, -0.23, 46.0], [15.46, -5.04, 45.49], [10.33, 1.13, 44.87], [3.05, -4.86, 44.09], [11.07, -2.0, 43.44], [15.54, -5.05, 42.84], [10.4, 1.11, 42.07], [13.48, -3.74, 41.67], [3.87, -5.36, 40.91], [12.81, -0.61, 40.32], [9.07, -0.69, 39.57], [13.52, -3.72, 39.0], [3.9, -5.33, 38.23], [11.48, -2.41, 37.83], [13.64, -1.11, 37.07], [10.8, 0.73, 36.48], [14.36, -4.21, 35.73], [11.52, -2.38, 35.15], [13.68, -1.08, 34.39], [9.44, -1.08, 34.04], [11.6, 0.21, 33.22], [4.3, -5.78, 32.59], [12.35, -2.89, 31.87], [9.49, -1.1, 31.11], [11.69, 0.21, 30.63], [14.66, -4.59, 30.1], [5.18, -6.3, 29.32], [13.97, -1.45, 28.63], [10.95, -7.21, 47.19], [7.94, -5.33, 46.65], [10.25, -4.12, 46.0], [8.17, -0.18, 45.49], [8.09, -2.76, 44.87], [12.59, -5.83, 44.09], [8.82, -5.89, 43.44], [8.24, -0.19, 42.84], [8.15, -2.78, 42.07], [6.19, 1.12, 41.67], [13.4, -6.33, 40.91], [10.56, -4.49, 40.32], [6.82, -4.57, 39.57], [6.23, 1.14, 39.0], [13.44, -6.3, 38.23], [9.23, -6.29, 37.83], [11.4, -4.99, 37.07], [8.56, -3.16, 36.48], [7.06, 0.65, 35.73], [9.27, -6.27, 35.15], [11.44, -4.97, 34.39], [7.2, -4.96, 34.05], [9.36, -3.67, 33.2], [8.8, 2.01, 32.55], [10.1, -6.77, 31.86], [7.25, -4.98, 31.16], [9.42, -3.68, 30.59], [7.34, 0.23, 30.13], [9.67, 1.43, 29.26], [11.76, -5.3, 28.62]], "relaxed_positions_A": [[6.64, -5.89, 6.57], [5.09, -6.78, 8.53], [8.36, -6.83, 8.45], [8.42, -4.85, 9.53], [6.72, -7.78, 9.63], [6.75, -5.82, 10.75], [11.76, 2.9, 10.72], [8.42, -6.8, 12.8], [5.05, -6.8, 12.8], [6.73, -7.77, 14.91], [8.42, -4.86, 14.91], [5.05, -8.75, 16.03], [6.73, -5.83, 16.03], [8.42, -6.8, 17.14], [5.05, -6.8, 17.14], [8.42, -4.86, 19.25], [6.73, -7.77, 19.25], [6.71, -5.84, 21.33], [5.07, -8.73, 21.38], [5.03, -6.81, 22.53], [8.42, -6.79, 22.41], [8.37, -4.89, 23.52], [6.78, -7.74, 23.6], [6.81, -5.77, 25.41], [4.96, -2.97, 6.57], [3.4, -3.86, 8.53], [6.68, -3.92, 8.45], [6.74, -1.94, 9.53], [5.03, -4.87, 9.63], [5.06, -2.91, 10.75], [15.12, -2.93, 10.72], [6.73, -3.89, 12.8], [3.37, -3.89, 12.8], [5.05, -4.86, 14.91], [6.73, -1.94, 14.91], [3.37, -5.83, 16.03], [5.05, -2.92, 16.03], [6.73, -3.89, 17.14], [3.37, -3.89, 17.14], [6.73, -1.94, 19.25], [5.05, -4.86, 19.25], [5.03, -2.93, 21.33], [3.39, -5.82, 21.38], [3.35, -3.9, 22.53], [6.74, -3.88, 22.41], [6.68, -1.97, 23.52], [5.1, -4.83, 23.6], [5.11, -2.84, 25.43], [11.69, -2.97, 6.57], [10.13, -3.86, 8.53], [13.41, -3.92, 8.45], [13.47, -1.94, 9.53], [11.77, -4.87, 9.63], [11.8, -2.91, 10.75], [10.07, -5.85, 10.72], [13.47, -3.89, 12.8], [10.1, -3.89, 12.8], [11.78, -4.86, 14.91], [13.47, -1.94, 14.91], [10.1, -5.83, 16.03], [11.78, -2.92, 16.03], [13.47, -3.89, 17.14], [10.1, -3.89, 17.14], [13.47, -1.94, 19.25], [11.78, -4.86, 19.25], [11.76, -2.93, 21.34], [10.13, -5.81, 21.38], [10.09, -3.89, 22.55], [13.48, -3.88, 22.42], [13.43, -1.97, 23.51], [11.84, -4.83, 23.6], [11.94, -2.85, 25.45], [3.27, -0.06, 6.57], [1.72, -0.95, 8.53], [5.0, -1.0, 8.45], [5.06, 0.98, 9.53], [3.35, -1.95, 9.63], [3.38, 0.01, 10.75], [13.44, -0.01, 10.72], [5.05, -0.97, 12.8], [1.68, -0.97, 12.8], [3.37, -1.94, 14.91], [5.05, 0.97, 14.91], [1.68, -2.92, 16.03], [3.37, 0.0, 16.03], [5.05, -0.97, 17.14], [1.68, -0.97, 17.14], [5.05, 0.97, 19.25], [3.37, -1.94, 19.25], [3.34, -0.01, 21.33], [1.71, -2.9, 21.38], [1.67, -0.98, 22.53], [5.06, -0.96, 22.41], [5.01, 0.95, 23.5], [3.42, -1.91, 23.6], [3.49, 0.08, 25.41], [10.01, -0.06, 6.57], [8.45, -0.95, 8.53], [11.73, -1.0, 8.45], [11.79, 0.98, 9.53], [10.08, -1.95, 9.63], [10.11, 0.01, 10.75], [8.39, -2.93, 10.72], [11.78, -0.97, 12.8], [8.42, -0.97, 12.8], [10.1, -1.94, 14.91], [11.78, 0.97, 14.91], [8.42, -2.92, 16.03], [10.1, 0.0, 16.03], [11.78, -0.97, 17.14], [8.42, -0.97, 17.14], [11.78, 0.97, 19.25], [10.1, -1.94, 19.25], [10.07, -0.01, 21.34], [8.44, -2.9, 21.39], [8.4, -0.98, 22.54], [11.79, -0.97, 22.42], [11.74, 0.95, 23.52], [10.16, -1.91, 23.62], [10.22, 0.07, 25.43], [13.37, -5.89, 6.57], [11.82, -6.78, 8.53], [10.05, 1.91, 8.45], [15.16, -4.85, 9.53], [8.4, 0.96, 9.63], [13.48, -5.82, 10.75], [6.71, -0.01, 10.72], [10.1, 1.94, 12.8], [11.78, -6.8, 12.8], [8.42, 0.97, 14.91], [15.15, -4.86, 14.91], [6.73, 0.0, 16.03], [13.47, -5.83, 16.03], [10.1, 1.94, 17.14], [11.78, -6.8, 17.14], [15.15, -4.86, 19.25], [8.42, 0.97, 19.25], [13.44, -5.84, 21.33], [6.76, 0.01, 21.38], [11.77, -6.81, 22.53], [10.11, 1.95, 22.42], [15.1, -4.88, 23.52], [8.47, 1.0, 23.61], [13.52, -5.8, 25.43], [3.63, -2.37, 47.06], [0.63, -0.49, 46.52], [7.98, -8.02, 45.86], [5.9, -4.09, 45.36], [5.82, -6.67, 44.74], [5.27, -0.99, 43.96], [1.51, -1.05, 43.31], [5.98, -4.09, 42.7], [5.89, -6.68, 41.94], [3.92, -2.79, 41.54], [6.09, -1.49, 40.78], [3.25, 0.35, 40.19], [16.34, -5.56, 39.44], [3.96, -2.76, 38.86], [6.13, -1.46, 38.1], [1.92, -1.45, 37.7], [4.08, -0.15, 36.93], [6.29, -7.06, 36.35], [4.8, -3.26, 35.6], [1.96, -1.43, 35.02], [4.12, -0.12, 34.25], [11.67, 2.79, 33.85], [7.1, -7.57, 33.1], [6.52, -1.84, 32.46], [2.76, -1.94, 31.83], [11.75, 2.78, 31.04], [7.19, -7.57, 30.48], [5.1, -3.63, 29.99], [7.41, -2.44, 29.28], [4.4, -0.56, 28.76], [13.17, -3.34, 47.06], [10.17, -1.46, 46.52], [12.47, -0.25, 45.86], [15.44, -5.06, 45.36], [10.31, 1.11, 44.74], [3.03, -4.87, 43.96], [11.05, -2.02, 43.31], [15.52, -5.06, 42.7], [10.38, 1.09, 41.94], [13.46, -3.76, 41.54], [3.84, -5.37, 40.78], [12.79, -0.63, 40.19], [9.05, -0.7, 39.44], [13.5, -3.74, 38.86], [3.88, -5.35, 38.1], [11.45, -2.42, 37.7], [13.62, -1.12, 36.93], [10.78, 0.71, 36.35], [14.33, -4.23, 35.6], [11.5, -2.4, 35.02], [13.66, -1.1, 34.25], [9.43, -1.09, 33.84], [11.59, 0.21, 33.07], [4.28, -5.76, 32.47], [12.31, -2.9, 31.8], [9.51, -1.1, 31.02], [11.69, 0.19, 30.42], [14.67, -4.58, 29.93], [5.23, -6.29, 29.29], [13.96, -1.51, 28.68], [10.93, -7.23, 47.06], [7.92, -5.35, 46.52], [10.23, -4.14, 45.86], [8.14, -0.2, 45.36], [8.07, -2.78, 44.74], [12.57, -5.85, 43.96], [8.8, -5.9, 43.31], [8.22, -0.21, 42.7], [8.13, -2.8, 41.94], [6.17, 1.1, 41.54], [13.38, -6.35, 40.78], [10.54, -4.51, 40.19], [6.8, -4.59, 39.44], [6.21, 1.12, 38.86], [13.42, -6.32, 38.1], [9.21, -6.31, 37.7], [11.38, -5.01, 36.93], [8.54, -3.18, 36.35], [7.04, 0.63, 35.6], [9.25, -6.29, 35.02], [11.42, -4.98, 34.25], [7.19, -4.97, 33.86], [9.35, -3.68, 33.07], [8.77, 2.03, 32.43], [10.08, -6.79, 31.8], [7.27, -4.99, 31.07], [9.43, -3.69, 30.42], [7.37, 0.26, 29.9], [9.7, 1.46, 29.19], [11.73, -5.37, 28.68]], "largest_force_eV_per_A": 0.069}, "notes_on_the_results": {"warnings": ["Alone, the slab of RbLuO₂ has states deep in its gap, as a face that isn't fully reconstructed does. Its bare levels, the dipole and the work may therefore be far from a real surface's, and so may the line-up where the crystals hardly bond.", "In r²SCAN's narrower gaps the two crystals' bands overlap, so charge that passes between them may make the offsets too small."]}, "run_times": ["structure search with the learned potential PET-MAD and D3 (234 atoms): 304 s on 16 vCPUs (AMD EPYC).", "r²SCAN+rVV10 potentials and edges of a bulk crystal in our DFT code (4 atoms): 2 s on 16 vCPUs (AMD EPYC).", "HSE06 band edges of a bulk crystal in our DFT code (4 atoms): 14 s on 16 vCPUs (AMD EPYC).", "r²SCAN+rVV10 potentials and edges of a bulk crystal in our DFT code (6 atoms): 4 s on 16 vCPUs (AMD EPYC).", "HSE06 band edges of a bulk crystal in our DFT code (6 atoms): 5 s on 16 vCPUs (AMD EPYC).", "r²SCAN+rVV10 relaxation of a slab in our DFT code, 3 runs (144 to 234 atoms): 636 to 9,889 s each on 16 vCPUs (AMD EPYC, Intel Xeon).", "r²SCAN+rVV10 single point of a slab in our DFT code, 2 runs (144 to 234 atoms): 241 to 1,917 s each on 16 vCPUs (AMD EPYC, Intel Xeon).", "r²SCAN+rVV10 relaxation of a slab in our DFT code (90 atoms): 46 s on 16 vCPUs (Intel Xeon).", "r²SCAN+rVV10 single point of a slab in our DFT code (90 atoms): 44 s on 16 vCPUs (Intel Xeon)."]}